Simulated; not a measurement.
{"property": "nucleation of a metal on a surface: a small cluster, flat against heaped", "metal": "W", "atoms": 3, "substrate": "α-cristobalite SiO₂(101) with 4.9 Cl per nm²", "series": ["W clusters on α-cristobalite SiO₂(101) with 4.9 Cl per nm², by the number of atoms", "Clusters of 3 atoms on α-cristobalite SiO₂(101) with 4.9 Cl per nm², by the metal", "Clusters of 3 W atoms, by the substrate"], "slab": "The slab was cut from the bulk crystal, with two sheets of tetrahedra. Its lowest layers are held at the bulk's places, and their cut bonds are capped with H. Its top was annealed with the learned potential PET-MAD-S 1.6, and r²SCAN+rVV10 then chose among several forms. Its cell has 104 atoms.", "method": "Plane-wave PAW DFT, with a dipole correction, a 2×2 k-mesh and 0.03 eV of Gaussian smearing, from which the energies are extrapolated to none. r²SCAN+rVV10 (cutoff 570 eV) chose the structures. PBEsol (510 eV) and rev-vdW-DF2 (510 eV) relaxed those again wherever they give a value, with no wider search. All are on r²SCAN+rVV10's lattice. In the DFT code each final energy had a search for lower electronic states with collinear spins, which doesn't try every magnetic order. There is no spin–orbit, zero-point or thermal term, and no vibrations were calculated. The free atom is in each method's lowest state, which needn't be the real atom's.", "search": "The learned potentials PET-MAD-S v1.6.0 and PET-OMat-S v1.0.0 (with D3) and a third one relaxed 390 random, grown and altered starts, and any that split or came within 4.3 Å of its periodic image was dropped. r²SCAN+rVV10 at 450 eV on a 1×1 k-mesh shifted off Γ began to relax 21 of their low structures, and went on with 9, of which 4 had the full settings. A potential also chose some of the relaxations' steps, but every structure here ends on DFT's own forces (at most 0.06 eV/Å, or 0.08 in the other relaxed methods).", "definitions": "A cluster is heaped if an atom sits on top of others, or stands over 1.2 Å above one and clearly further from the slab, so an upright one counts. Any other is called flat, and can be tilted, puckered or even three-dimensional. Either may be a saddle. One under which a bond of the slab has parted counts apart, as reacted. Reactions, alloying and defects weren't searched for. But for their difference, the energies are of the lower of flat and heaped, and a positive binding is a gain.", "known_errors": "This method missed our own marks against measurements. In r²SCAN+rVV10, dimers' binding on metals had a median error of 47% (0.09 eV; always guessing the measured median gives 34%), too strong in 6 of 14, with the right sign in 10 of 11 changes over 0.1 eV. Lone atoms' binding, nearly all on metals, had a median error of 26% (0.53 eV; always guessing the measured median gives 15%), too strong in 21 of 26, with the right sign in 48 of 62 changes over 0.1 eV. Whether the flat cluster of six is the lower gave the observed wetting in 50 of 59 pairs, and wrongly said 'wets' in 9 and 'does not wet' in 0, while guessing that metals alone are wetted gets 50. No nitride, silica or passivated face was among these. A search of twice the effort from another seed, on 25 random pairs of this sort, ended over 0.1 eV lower for 8 of 129 structures and as much higher for 1 (by at most 1.2 eV, or 11% of that one's binding against free atoms). It found 6 forms that the first hadn't, and missed 3. With a denser mesh (and a metal one layer thicker) or a wider sheet, the binding per atom of 12 clusters of four against free atoms moved by at most 0.09 eV (2%). Heaped less flat moved by at most 0.11 eV (10% of its mean size), but for one case whose new search missed the lowest heap, by 2.0 eV.", "doubts": ["Some of these results are doubtful; see the notes after them."], "energies_eV": {"heaped less flat, for the whole cluster (positive if flat is lower)": {"r²SCAN+rVV10": -0.13, "PBEsol": -0.34, "rev-vdW-DF2": -0.24}, "binding per atom, against lone adatoms": {"r²SCAN+rVV10": 2.69, "PBEsol": 3.79, "rev-vdW-DF2": 3.51}, "binding of the last atom, against a lone adatom": {"r²SCAN+rVV10": 4.28, "rev-vdW-DF2": 5.35}, "energy per atom over the bulk metal": {"r²SCAN+rVV10": 5.33, "PBEsol": 5.16, "rev-vdW-DF2": 4.91}, "binding per atom, against free atoms": {"r²SCAN+rVV10": 3.02, "PBEsol": 3.99, "rev-vdW-DF2": 3.82}}, "agreement_on_the_sign": {"heaped less flat, for the whole cluster (positive if flat is lower)": "all 3 methods agree", "binding per atom, against lone adatoms": "all 3 methods agree"}, "reacted_over_the_lowest_intact_in_r²SCAN+rVV10_eV": -3.32, "structures_in_r²SCAN+rVV10": {"surface_cell_ang": [[12.86, 0.0], [-2.05, 12.69]], "flat": {"shape": "planar", "raised_atoms": 0, "distances_between_neighbours_ang": [2.26, 2.28, 2.29], "each_atom's_nearest_in_the_slab_ang": ["Cl 2.75", "Cl 2.88", "Cl 2.83"], "heights_over_the_clean_slab's_highest_atom_but_H_ang": [1.72, 1.06, 1.78], "largest_move_of_a_slab_atom_but_H_ang": 0.24, "bader_charge_e": 0.11, "atoms'_Hirshfeld_moments_muB": [-0.6, 0.0, 0.6], "moment_of_the_cell_muB": 0.0, "highest_filled_and_lowest_empty_level_on_the_mesh_from_the_vacuum_eV": [-3.78, -2.88], "binding_within_the_cluster_lifted_off_and_frozen_eV": 8.17, "binding_of_that_frozen_cluster_to_the_slab_eV": 0.76, "distance_to_its_periodic_image_ang": 10.8, "atoms_from_its_middle_ang": ["W 0.43 -1.22 0.20", "W 0.82 0.94 -0.46", "W -1.25 0.28 0.26"], "nearest_slab_atoms_ang": ["Cl 0.42 -3.33 -1.57", "Cl -3.43 0.03 -1.52", "Cl 2.22 2.88 -2.04"]}, "heaped": {"shape": "planar", "raised_atoms": 1, "distances_between_neighbours_ang": [2.22, 2.27, 2.35], "each_atom's_nearest_in_the_slab_ang": ["Cl 2.96", "Cl 2.64, Cl 2.65", "Cl 4.05"], "heights_over_the_clean_slab's_highest_atom_but_H_ang": [0.93, 0.8, 2.83], "largest_move_of_a_slab_atom_but_H_ang": 0.17, "bader_charge_e": 0.14, "atoms'_Hirshfeld_moments_muB": [0.2, -0.3, 0.2], "moment_of_the_cell_muB": 0.0, "highest_filled_and_lowest_empty_level_on_the_mesh_from_the_vacuum_eV": [-3.47, -2.69], "binding_within_the_cluster_lifted_off_and_frozen_eV": 8.12, "binding_of_that_frozen_cluster_to_the_slab_eV": 0.94, "distance_to_its_periodic_image_ang": 11.4, "atoms_from_its_middle_ang": ["W 0.83 0.89 -0.59", "W -0.72 -0.77 -0.72", "W -0.11 -0.12 1.31"], "nearest_slab_atoms_ang": ["Cl 0.50 -2.97 -1.50", "Cl -3.07 0.21 -1.46", "Cl 2.40 2.98 -1.98", "O -0.35 -1.45 -3.92"]}, "reacted": {"shape": "planar", "distances_between_neighbours_ang": [2.26, 2.36, 2.36], "each_atom's_nearest_in_the_slab_ang": ["Cl 2.84, O 3.21", "Cl 2.32, Si 2.44", "O 2.23"], "heights_over_the_clean_slab's_highest_atom_but_H_ang": [0.67, 0.71, 0.39], "slab_bonds_parted": {"Cl–Si": 1}, "largest_move_of_a_slab_atom_but_H_ang": 2.93, "bader_charge_e": 1.19, "atoms'_Hirshfeld_moments_muB": [0.8, 0.0, -0.8], "moment_of_the_cell_muB": 0.0, "highest_filled_and_lowest_empty_level_on_the_mesh_from_the_vacuum_eV": [-4.81, -3.7], "distance_to_its_periodic_image_ang": 10.6, "atoms_from_its_middle_ang": ["W 0.78 -1.07 0.08", "W -1.37 -0.10 0.12", "W 0.60 1.17 -0.20"], "nearest_slab_atoms_ang": ["O 0.32 1.52 -2.39", "Cl -2.79 -0.53 1.90", "Si -1.11 0.47 -2.24", "Cl 2.41 -3.28 -0.61", "O 1.50 -1.73 -2.98"]}}, "lone_adatom": {"binding_against_the_free_atom_eV": {"r²SCAN+rVV10": 0.33, "PBEsol": 0.19, "rev-vdW-DF2": 0.31}, "in_r²SCAN+rVV10": {"each_atom's_nearest_in_the_slab_ang": ["Cl 3.47"], "heights_over_the_clean_slab's_highest_atom_but_H_ang": [0.8], "largest_move_of_a_slab_atom_but_H_ang": 0.06, "bader_charge_e": 0.08, "atoms'_Hirshfeld_moments_muB": [5.6], "moment_of_the_cell_muB": 6.0, "highest_filled_and_lowest_empty_level_on_the_mesh_from_the_vacuum_eV": [-4.15, -2.1]}}, "free_atom's_unpaired_electrons": {"r²SCAN+rVV10": 6.0, "PBEsol": 6.0, "rev-vdW-DF2": 6.0, "HSE06+D3(BJ)": 6.0}, "bulk_metal_cohesive_energy_eV": {"r²SCAN+rVV10": 8.35, "PBEsol": 9.14, "rev-vdW-DF2": 8.73}, "clean_slab_in_r²SCAN+rVV10": {"band_edges_from_the_vacuum_on_a_2x2_mesh_through_Gamma_eV": [-8.56, -1.8]}, "other_runs": "Those of the lone adatom, the clean slab and the other references are in this pair's record of two atoms, and each smaller cluster's in its own.", "notes_on_the_results": {"doubts": ["With 1, 2 and 3 W a reacted structure lies lower in r²SCAN+rVV10, so the intact ones that the energies use are only metastable."]}, "run_times": ["relaxations with a learned potential, and not DFT, 4 runs (107 atoms): 1 to 11 s each on one shared H100.", "search for a cluster's structures on the learned potential PET-MAD-S v1.6.0 (107 atoms): 446 s on 8 vCPUs (Intel Xeon).", "search for a cluster's structures on the learned potential PET-OMat-S v1.0.0 (107 atoms): 475 s on 8 vCPUs (Intel Xeon).", "r²SCAN+rVV10 points of a first look at a cluster, in the DFT code, 11 runs (107 atoms): 334 to 866 s each on 8 vCPUs (AMD EPYC, AMD EPYC 9755, Intel Xeon).", "r²SCAN+rVV10 points of a first look at a cluster (first steps chosen on PET-OMat-S v1.0.0, corrected to them), in the DFT code, 7 runs (107 atoms): 309 to 2,535 s each on 8 vCPUs (AMD EPYC, AMD EPYC 9755, Intel Xeon).", "r²SCAN+rVV10 points of a first look at a cluster (first steps chosen on PET-MAD-S v1.6.0, corrected to them), in the DFT code, 3 runs (107 atoms): 335 to 572 s each on 8 vCPUs (AMD EPYC, AMD EPYC 9755, Intel Xeon).", "r²SCAN+rVV10 points that relax a cluster, in the DFT code, 7 runs (107 atoms): 211 to 1,084 s each on 8 vCPUs (AMD EPYC, AMD EPYC 9755, Intel Xeon).", "r²SCAN+rVV10 points that relax a cluster (first steps chosen on PET-MAD-S v1.6.0, corrected to them), in the DFT code (107 atoms): 319 s on 8 vCPUs (Intel Xeon).", "r²SCAN+rVV10 points that relax a cluster (first steps chosen on PET-OMat-S v1.0.0, corrected to them), in the DFT code (107 atoms): 396 s on 8 vCPUs (AMD EPYC 9755).", "r²SCAN+rVV10 points that relax a cluster, with the search for lower states, in the DFT code, 4 runs (107 atoms): 447 to 692 s each on 16 vCPUs (AMD EPYC, AMD EPYC 9755, Intel Xeon).", "PBEsol points that relax a cluster, with the search for lower states, in the DFT code, 2 runs (107 atoms): 329 to 1,077 s each on 16 vCPUs (AMD EPYC, Intel Xeon 6975P-C).", "rev-vdW-DF2 points that relax a cluster, with the search for lower states, in the DFT code, 2 runs (107 atoms): 442 to 703 s each on 16 vCPUs (AMD EPYC, Intel Xeon 6975P-C).", "r²SCAN+rVV10 single points of a cluster lifted off its slab, with the search for lower states, in the DFT code, 2 runs (3 atoms): 189 to 254 s each on 8 vCPUs (AMD EPYC 9755, Intel Xeon)."]}